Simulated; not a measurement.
{"formula": "Fr2S2", "space_group": "Immm", "property": "orbital make-up of the electronic states", "method": {"name": "r²SCAN+rVV10, with Löwdin's projections of the states", "program": "our DFT code", "known_error": "In our tests on 61 crystals, our DFT code and VASP agreed within 0.05 eV on a centre and 1 point on a share nine times in ten, but another choice of orbitals often changes a share by 10 to 60% of itself, and typically moves a centre by 0.1 eV, or by 0.3 for an early metal's d and 0.7 for a metal's p."}, "notes": ["Our DFT code projects the states on free atoms' orbitals, made orthogonal by Löwdin's method, and our own script averages over energy, so counts and shares are approximate.", "A shell's centre is the mean energy of the middle 80% of its filled states, over all its element's atoms, and its marks are the means around their 10% and 90% points. Its count includes its share of the bonds, so a formally empty shell has one too.", "Energies are from the valence-band top, and states are counted down to −17 eV. A shell may have gaps between its marks, so its centre is a mean and needn't be a level. Weight in a distant band can pull a mark far out, and the centre too.", "The shares of the highest filled and the lowest empty state are means over any states that are degenerate with them. Those within 0.3 eV can differ, since a flatter band nearby can outweigh that state.", "The values leave out spin–orbit coupling.", "The remaining notes are on the crystal's structure and ground state.", "Nearly all the compounds of Fr from which the hull is built are copies of like elements' compounds, so a missing competing phase is likelier than usual.", "The gap in r²SCAN+rVV10 is typically 20 to 30% too narrow, by our tests."], "caution": "Some of these results are doubtful; see the notes after them.", "structure": {"cell": {"a": 5.124, "b": 7.603, "c": 8.94}, "sites": [["Fr", "4i", 0, 0, 0.2556], ["S", "4g", 0, 0.361, 0]], "relaxed_in": "r²SCAN+rVV10", "starting_structure": "a guess, made by putting other elements into another crystal's structure, with its cell estimated from like compounds, by learned potentials and a fit to DFT's volumes"}, "values": {"filled_shells": {"S 3p": {"electrons_per_atom": 4.9, "centre_eV": -2.28, "lower_mark_eV": -5.8, "upper_mark_eV": -0.5}}, "shares_within_0.3_eV_of_the_valence_band_top_percent": {"S 3p": 93, "the rest": 7}, "shares_within_0.3_eV_of_the_conduction_band_bottom_percent": {"S 3p": 24, "the rest": 76}, "shares_of_the_highest_filled_state_percent": {"S 3p": 94, "the rest": 6}, "shares_of_the_lowest_empty_state_percent": {"S 3p": 21, "the rest": 79}}, "ground_state": {"method": "r²SCAN+rVV10", "program": "our DFT code", "energy_above_hull_meV_per_atom": 9, "magnetic_order": "none"}, "notes_on_the_results": {"notes": ["The rest of the states lies in shells that aren't named, such as most elements' outer s, or in no orbital, as between the atoms. At the conduction-band bottom it is so large that the named shells are a poor description. Most metals' empty p shells aren't projected on, so their neighbours' counts and shares take in part of that weight.", "The remaining notes are on the crystal's structure and ground state.", "The crystal lies 9 meV per atom above another structure of this formula, one built by analogy with a form of NaS, in space group P6_3/mmc."]}, "run_times": {"this_property": ["Our DFT code, r²SCAN+rVV10 single point with density of states (4 atoms, 6×6×6 k-mesh, 13×13×13 k-mesh for the density of states): 11 s on 16 vCPUs (AMD EPYC)."]}}